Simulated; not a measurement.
{"formula": "Fr2AgBiI6", "space_group": "Fm-3m", "property": "orbital make-up of the electronic states", "method": {"name": "r²SCAN+rVV10, with Löwdin's projections of the states", "program": "our DFT code", "known_error": "In our tests on 61 crystals, our DFT code and VASP agreed within 0.05 eV on a centre and 1 point on a share nine times in ten, but another choice of orbitals often changes a share by 10 to 60% of itself, and typically moves a centre by 0.1 eV, or by 0.3 for an early metal's d and 0.7 for a metal's p."}, "notes": ["Our DFT code projects the states on free atoms' orbitals, made orthogonal by Löwdin's method, and our own script averages over energy, so counts and shares are approximate.", "A shell's centre is the mean energy of the middle 80% of its filled states, over all its element's atoms, and its marks are the means around their 10% and 90% points. Its count includes its share of the bonds, so a formally empty shell has one too.", "Energies are from the valence-band top, and states are counted down to −12 eV, or −17 for Bi 6s, Bi 6p and I 5p. A shell may have gaps between its marks, so its centre is a mean and needn't be a level. Weight in a distant band can pull a mark far out, and the centre too.", "The shares of the highest filled and the lowest empty state are means over any states that are degenerate with them. Those within 0.3 eV can differ, since a flatter band nearby can outweigh that state.", "The rest of the states lies in shells that aren't named, such as most elements' outer s, or in no orbital, as between the atoms. At the lowest empty state it is so large that the named shells are a poor description. Most metals' empty p shells aren't projected on, so their neighbours' counts and shares take in part of that weight.", "These states are calculated without spin–orbit coupling, which would split Bi 6p and I 5p.", "The remaining notes are on the crystal's structure and ground state.", "Nearly all the compounds of Fr from which the hull is built are copies of like elements' compounds, so a missing competing phase is likelier than usual.", "r²SCAN+rVV10 puts Cu's and Ag's filled d levels too high, so such a compound's gap is typically 1 to 2 eV too narrow, and can close.", "With spin–orbit coupling a gap in r²SCAN+rVV10 is usually too narrow, so it needn't be nearer the real one than the gap without."], "structure": {"cell": {"a": 12.039}, "sites": [["Fr", "8c", 0.25, 0.25, 0.25], ["Ag", "4a", 0, 0, 0], ["Bi", "4b", 0.5, 0.5, 0.5], ["I", "24e", 0.246, 0, 0]], "relaxed_in": "r²SCAN+rVV10", "starting_structure": "a guess, made by putting other elements into another crystal's structure, with its cell estimated from like compounds, by learned potentials and a fit to DFT's volumes"}, "values": {"filled_shells": {"Ag 4d": {"electrons_per_atom": 9.9, "centre_eV": -3.39, "lower_mark_eV": -4.2, "upper_mark_eV": -1.7}, "Bi 6s": {"electrons_per_atom": 2.0, "centre_eV": -10.66, "lower_mark_eV": -13.1, "upper_mark_eV": -4.6}, "Bi 6p": {"electrons_per_atom": 2.3, "centre_eV": null, "lower_mark_eV": null, "upper_mark_eV": -1.5}, "I 5p": {"electrons_per_atom": 5.5, "centre_eV": -1.81, "lower_mark_eV": -3.9, "upper_mark_eV": -0.8}}, "shares_within_0.3_eV_of_the_valence_band_top_percent": {"I 5p": 73, "Ag 4d": 16, "Bi 6s": 8, "Bi 6p": 2, "the rest": 2}, "shares_within_0.3_eV_of_the_conduction_band_bottom_percent": {"Bi 6p": 51, "I 5p": 10, "the rest": 38}, "shares_of_the_highest_filled_state_percent": {"I 5p": 73, "Ag 4d": 17, "Bi 6s": 8, "the rest": 1}, "shares_of_the_lowest_empty_state_percent": {"Bi 6p": 53, "I 5p": 4, "the rest": 42}}, "ground_state": {"method": "r²SCAN+rVV10", "program": "our DFT code", "energy_above_hull_meV_per_atom": 11, "magnetic_order": "none"}, "notes_on_the_results": {"notes": ["Part of Bi 6p lies far down, among the s bands, which pull its lower mark down to −10.9 eV, and can pull its centre too, which comes out at −4.15 eV, so neither is given as a value."]}, "run_times": {"this_property": ["Our DFT code, r²SCAN+rVV10 single point with density of states (10 atoms, 4×4×4 k-mesh, 8×8×8 k-mesh for the density of states): 23 s on 16 vCPUs (Intel Xeon)."]}}